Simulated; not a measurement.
{"formula": "RaSeF", "space_group": "C2/m", "property": "orbital make-up of the electronic states", "method": {"name": "r²SCAN+rVV10, with Löwdin's projections of the states", "program": "our DFT code", "known_error": "In our tests on 61 crystals, our DFT code and VASP agreed within 0.05 eV on a centre and 1 point on a share nine times in ten, but another choice of orbitals often changes a share by 10 to 60% of itself, and typically moves a centre by 0.1 eV, or by 0.3 for an early metal's d and 0.7 for a metal's p."}, "notes": ["Our DFT code projects the states on free atoms' orbitals, made orthogonal by Löwdin's method, and our own script averages over energy, so counts and shares are approximate.", "A shell's centre is the mean energy of the middle 80% of its filled states, over all its element's atoms, and its marks are the means around their 10% and 90% points. Its count includes its share of the bonds, so a formally empty shell has one too.", "What a shell has below the lowest energy that is counted, as in the 2s bands of N, O and F, is left out, so its count can be short.", "Energies are from the valence-band top, and states are counted down to −12 eV. A shell may have gaps between its marks, so its centre is a mean and needn't be a level. Weight in a distant band can pull a mark far out, and the centre too.", "The shares of the highest filled and the lowest empty state are means over any states that are degenerate with them. Those within 0.3 eV can differ, since a flatter band nearby can outweigh that state.", "The rest of the states lies in shells that aren't named, such as most elements' outer s, or in no orbital, as between the atoms. Most metals' empty p shells aren't projected on, so their neighbours' counts and shares take in part of that weight.", "The empty d shell of Ra is projected on for the shares, and not for the counts.", "The d shell of Ra is wide enough to take in part of the neighbours' states, so its weight in the filled states can be too high.", "These states are calculated without spin–orbit coupling, which would split Se 4p.", "The remaining notes are on the crystal's structure and ground state.", "Nearly all the compounds of Ra from which the hull is built are copies of like elements' compounds, so a missing competing phase is likelier than usual.", "The gap in r²SCAN+rVV10 is typically 20 to 30% too narrow, by our tests."], "values": {"filled_shells": {"Se 4p": {"electrons_per_atom": 4.8, "centre_eV": -1.88, "lower_mark_eV": -4.2, "upper_mark_eV": -0.3}, "F 2p": {"electrons_per_atom": 5.8, "centre_eV": -4.48, "lower_mark_eV": -5.3, "upper_mark_eV": -4.1}}, "shares_within_0.3_eV_of_the_valence_band_top_percent": {"Se 4p": 87, "Ra 6d": 7, "F 2p": 1, "the rest": 4}, "shares_within_0.3_eV_of_the_conduction_band_bottom_percent": {"Se 4p": 66, "Ra 6d": 15, "F 2p": 2, "the rest": 17}, "shares_of_the_highest_filled_state_percent": {"Se 4p": 93, "Ra 6d": 3, "the rest": 4}, "shares_of_the_lowest_empty_state_percent": {"Se 4p": 56, "Ra 6d": 5, "the rest": 38}}, "structure": {"cell": {"a": 6.465, "b": 6.562, "c": 7.582, "beta": 104.31}, "sites": [["Ra", "4i", 0.2047, 0, 0.7986], ["Se", "4i", 0.3501, 0, 0.3721], ["F", "4g", 0, 0.2385, 0]], "relaxed_in": "r²SCAN+rVV10", "starting_structure": "a guess, made by putting other elements into another crystal's structure, with its cell estimated from like compounds, by learned potentials and a fit to DFT's volumes"}, "ground_state": {"method": "r²SCAN+rVV10", "program": "our DFT code", "energy_above_hull_meV_per_atom": 0, "magnetic_order": "none"}, "run_times": {"this_property": ["Our DFT code, r²SCAN+rVV10 single point with density of states, 2 runs (6 atoms, 144 k-points, 1,152-point k-mesh for the density of states): 22 to 34 s each on 16 vCPUs (Intel Xeon).", "Of these, the runs added for the analysis of the shells (methods run: r²SCAN+rVV10) used 5.9 vCPU-minutes.", "Of these, the runs added for the analysis of the band edges (methods run: r²SCAN+rVV10) used 9.1 vCPU-minutes.", "A calculation may also rest on runs that weren't added for it."]}}